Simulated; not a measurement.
{"series": "Wet etching of Si(OH)₃–F by water", "what_changes": "the number of explicit waters", "about": "These values are gathered from the members' own records, and the series may have further members that aren't given here. A pair of members is compared in the methods that have both. The methods disagree on it if two put it in opposite orders, each by more than any stated margin, and it's otherwise too close to tell if one is within that margin. Signs are counted likewise. A percentage is null where the mean size is within the margin. Agreement between methods doesn't show that they're right.", "quantities": [{"quantity": "the free-energy barrier at 25 °C, in kJ/mol, as the largest rise from the separate reactants, their complex or an intermediate", "methods_and_checks": ["Each cluster is a free molecule, whose name gives the bond that breaks after a dash, or as atoms 1 and 2 of its SMILES, and one step's rate isn't a film's etch rate. The functionals' values are def2-TZVPD single points by PySCF 2.15.1, in SMD water unless another continuum is named, on B3LYP-D4's structures, which a learned potential proposed, and with B3LYP-D4's vibrations. Any CCSD(T) is Psi4 1.11's DLPNO, with MP2's correction to the basis limit and ωB97M-V's solvation. The separate reactants are the cluster alone, and the etchant with its waters, each at 1 mol/L but for water, which is pure. Every method's barrier is along the path whose top is the lowest found by ωB97M-V, though it may start from a minimum beside that path, and every method's highest free energy is on that same path, which needn't be the lowest by the other methods. These calculations missed their check against measurements. ωB97M-V's barriers are 13 kJ/mol (17%) off on average for molecules in water, and order 49 of 53 clearly different pairs rightly, but its differences are about as far off as the measured ones are large. Against films' etch rates it's 27 kJ/mol (30%) off for Si, Ge and their compounds, and 44 (54%) too low for metals' oxides. It orders only 24 of 35 clear pairs of films rightly, and wrongly makes nitride faster than silica in dilute HF, and Ge slower than Si in H₂O₂."], "members": [{"member": "no further water molecules", "note": "Associative.", "ωB97M-V": 130.0, "PBE0-D3(BJ)": 130.6, "r²SCAN-D4": 126.0, "LC-ωPBE-D3(BJ)": 130.7, "CCSD(T)": 142.2, "ωB97M-V in C-PCM": 132.6}, {"member": "1 further water molecule", "note": "Associative.", "ωB97M-V": 95.4, "PBE0-D3(BJ)": 95.1, "r²SCAN-D4": 86.7, "LC-ωPBE-D3(BJ)": 96.7, "CCSD(T)": 106.9, "ωB97M-V in C-PCM": 102.7}, {"member": "2 further water molecules", "note": "Associative.", "ωB97M-V": 78.1, "PBE0-D3(BJ)": 74.9, "r²SCAN-D4": 66.4, "LC-ωPBE-D3(BJ)": 78.7, "CCSD(T)": 91.5, "ωB97M-V in C-PCM": 87.1}, {"member": "3 further water molecules", "note": "Associative.", "ωB97M-V": 76.1, "PBE0-D3(BJ)": 74.8, "r²SCAN-D4": 66.4, "LC-ωPBE-D3(BJ)": 76.8, "CCSD(T)": 88.1, "ωB97M-V in C-PCM": 84.7}, {"member": "4 further water molecules", "note": "Associative.", "ωB97M-V": 73.6, "PBE0-D3(BJ)": 69.5, "r²SCAN-D4": 60.8, "LC-ωPBE-D3(BJ)": 72.4, "CCSD(T)": 88.7, "ωB97M-V in C-PCM": 83.9}, {"member": "6 further water molecules", "note": "Associative.", "ωB97M-V": 67.9, "PBE0-D3(BJ)": 65.0, "r²SCAN-D4": 60.1, "LC-ωPBE-D3(BJ)": 64.4, "ωB97M-V in C-PCM": 72.8}], "agreement": {"margin": 4.0, "all methods": {"on_each_member's_sign": {"agree": 6, "disagree": 0}, "on_each_pair's_order": {"agree": 11, "disagree": 0, "too_close_to_tell": 4}}, "PBE0-D3(BJ) against ωB97M-V": {"on_each_member's_sign": {"agree": 6, "disagree": 0}, "on_each_pair's_order": {"agree": 13, "disagree": 0, "too_close_to_tell": 2}, "mean_difference": -1.87, "mean_absolute_difference_as_percent_of_the_mean_size": 2.4, "mean_absolute_difference_in_changes_between_members_as_percent_of_their_mean_size": 8.9}, "r²SCAN-D4 against ωB97M-V": {"on_each_member's_sign": {"agree": 6, "disagree": 0}, "on_each_pair's_order": {"agree": 12, "disagree": 0, "too_close_to_tell": 3}, "mean_difference": -9.12, "mean_absolute_difference_as_percent_of_the_mean_size": 10.5, "mean_absolute_difference_in_changes_between_members_as_percent_of_their_mean_size": 15.0}, "LC-ωPBE-D3(BJ) against ωB97M-V": {"on_each_member's_sign": {"agree": 6, "disagree": 0}, "on_each_pair's_order": {"agree": 13, "disagree": 0, "too_close_to_tell": 2}, "mean_difference": -0.233, "mean_absolute_difference_as_percent_of_the_mean_size": 1.5, "mean_absolute_difference_in_changes_between_members_as_percent_of_their_mean_size": 7.9}, "ωB97M-V in C-PCM against ωB97M-V": {"on_each_member's_sign": {"agree": 6, "disagree": 0}, "on_each_pair's_order": {"agree": 12, "disagree": 0, "too_close_to_tell": 3}, "mean_difference": 7.12, "mean_absolute_difference_as_percent_of_the_mean_size": 8.2, "mean_absolute_difference_in_changes_between_members_as_percent_of_their_mean_size": 13.8}, "CCSD(T) against ωB97M-V": {"on_each_member's_sign": {"agree": 5, "disagree": 0}, "on_each_pair's_order": {"agree": 7, "disagree": 0, "too_close_to_tell": 3}, "mean_difference": 12.8, "mean_absolute_difference_as_percent_of_the_mean_size": 14.2, "mean_absolute_difference_in_changes_between_members_as_percent_of_their_mean_size": 6.5}}}, {"quantity": "the path's highest free energy above the separate reactants at 25 °C, in kJ/mol", "methods_and_checks": ["Each cluster is a free molecule, whose name gives the bond that breaks after a dash, or as atoms 1 and 2 of its SMILES, and one step's rate isn't a film's etch rate. The functionals' values are def2-TZVPD single points by PySCF 2.15.1, in SMD water unless another continuum is named, on B3LYP-D4's structures, which a learned potential proposed, and with B3LYP-D4's vibrations. Any CCSD(T) is Psi4 1.11's DLPNO, with MP2's correction to the basis limit and ωB97M-V's solvation. The separate reactants are the cluster alone, and the etchant with its waters, each at 1 mol/L but for water, which is pure. Every method's barrier is along the path whose top is the lowest found by ωB97M-V, though it may start from a minimum beside that path, and every method's highest free energy is on that same path, which needn't be the lowest by the other methods. These calculations missed their check against measurements. ωB97M-V's barriers are 13 kJ/mol (17%) off on average for molecules in water, and order 49 of 53 clearly different pairs rightly, but its differences are about as far off as the measured ones are large. Against films' etch rates it's 27 kJ/mol (30%) off for Si, Ge and their compounds, and 44 (54%) too low for metals' oxides. It orders only 24 of 35 clear pairs of films rightly, and wrongly makes nitride faster than silica in dilute HF, and Ge slower than Si in H₂O₂."], "members": [{"member": "no further water molecules", "ωB97M-V": 130.0, "PBE0-D3(BJ)": 130.6, "r²SCAN-D4": 126.0, "LC-ωPBE-D3(BJ)": 130.7, "CCSD(T)": 142.2, "ωB97M-V in C-PCM": 132.6}, {"member": "1 further water molecule", "ωB97M-V": 95.4, "PBE0-D3(BJ)": 95.1, "r²SCAN-D4": 86.7, "LC-ωPBE-D3(BJ)": 96.7, "CCSD(T)": 106.9, "ωB97M-V in C-PCM": 102.7}, {"member": "2 further water molecules", "ωB97M-V": 78.1, "PBE0-D3(BJ)": 74.9, "r²SCAN-D4": 66.4, "LC-ωPBE-D3(BJ)": 78.7, "CCSD(T)": 91.5, "ωB97M-V in C-PCM": 87.1}, {"member": "3 further water molecules", "ωB97M-V": 76.1, "PBE0-D3(BJ)": 74.8, "r²SCAN-D4": 66.4, "LC-ωPBE-D3(BJ)": 76.8, "CCSD(T)": 88.1, "ωB97M-V in C-PCM": 84.7}, {"member": "4 further water molecules", "ωB97M-V": 73.6, "PBE0-D3(BJ)": 69.5, "r²SCAN-D4": 60.8, "LC-ωPBE-D3(BJ)": 72.4, "CCSD(T)": 88.7, "ωB97M-V in C-PCM": 83.9}, {"member": "6 further water molecules", "ωB97M-V": 67.9, "PBE0-D3(BJ)": 60.4, "r²SCAN-D4": 54.3, "LC-ωPBE-D3(BJ)": 64.4, "ωB97M-V in C-PCM": 72.8}], "agreement": {"margin": 4.0, "all methods": {"on_each_member's_sign": {"agree": 6, "disagree": 0}, "on_each_pair's_order": {"agree": 12, "disagree": 0, "too_close_to_tell": 3}}, "PBE0-D3(BJ) against ωB97M-V": {"on_each_member's_sign": {"agree": 6, "disagree": 0}, "on_each_pair's_order": {"agree": 13, "disagree": 0, "too_close_to_tell": 2}, "mean_difference": -2.63, "mean_absolute_difference_as_percent_of_the_mean_size": 3.3, "mean_absolute_difference_in_changes_between_members_as_percent_of_their_mean_size": 14.2}, "r²SCAN-D4 against ωB97M-V": {"on_each_member's_sign": {"agree": 6, "disagree": 0}, "on_each_pair's_order": {"agree": 13, "disagree": 0, "too_close_to_tell": 2}, "mean_difference": -10.1, "mean_absolute_difference_as_percent_of_the_mean_size": 11.6, "mean_absolute_difference_in_changes_between_members_as_percent_of_their_mean_size": 16.5}, "LC-ωPBE-D3(BJ) against ωB97M-V": {"on_each_member's_sign": {"agree": 6, "disagree": 0}, "on_each_pair's_order": {"agree": 13, "disagree": 0, "too_close_to_tell": 2}, "mean_difference": -0.233, "mean_absolute_difference_as_percent_of_the_mean_size": 1.5, "mean_absolute_difference_in_changes_between_members_as_percent_of_their_mean_size": 7.9}, "ωB97M-V in C-PCM against ωB97M-V": {"on_each_member's_sign": {"agree": 6, "disagree": 0}, "on_each_pair's_order": {"agree": 12, "disagree": 0, "too_close_to_tell": 3}, "mean_difference": 7.12, "mean_absolute_difference_as_percent_of_the_mean_size": 8.2, "mean_absolute_difference_in_changes_between_members_as_percent_of_their_mean_size": 13.8}, "CCSD(T) against ωB97M-V": {"on_each_member's_sign": {"agree": 5, "disagree": 0}, "on_each_pair's_order": {"agree": 7, "disagree": 0, "too_close_to_tell": 3}, "mean_difference": 12.8, "mean_absolute_difference_as_percent_of_the_mean_size": 14.2, "mean_absolute_difference_in_changes_between_members_as_percent_of_their_mean_size": 6.5}}}]}